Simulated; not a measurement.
{"solid": "Sc7Cl10", "about": "A crystal that was tested as a rival to conductors in their atomic layer deposition. It may be unstable, or no solid at these temperatures. It was relaxed from a database's structure, with no shaking. No other forms were searched, so this needn't be the lowest or the usual one.", "method": "Plane-wave PAW DFT, with no Hubbard U or spin–orbit coupling. rev-vdW-DF2 made the structures, and the other functionals are single points on those. Each energy had a search for lower electronic states, and is extrapolated to no smearing. optB88-vdW is close kin to rev-vdW-DF2, so their agreement shows little, and RPBE has no dispersion, which leaves layered and molecular crystals strained or unbound. Every functional's thermal terms come from rev-vdW-DF2's harmonic phonons (by phonopy), at a fixed volume, with no electronic, magnetic or configurational entropy. Melting, sublimation and other changes of phase are ignored.", "lab_check": "This sort of solid hasn't been checked against measurements here.", "formation_in_eV_an_atom": {"from": "solid Sc and Cl₂ as an ideal gas at 1 bar", "static_energy": {"rev-vdW-DF2": -1.878, "r²SCAN+rVV10": -2.043, "optB88-vdW": -1.955, "RPBE": -1.636}, "agreement_on_that": "The methods agree on the sign, and range over 0.41 eV an atom, or 22% of their mean.", "enthalpy_at_298_K": {"rev-vdW-DF2": -1.867, "r²SCAN+rVV10": -2.032, "optB88-vdW": -1.943, "RPBE": -1.625}, "free_energy_at_200_°C": {"rev-vdW-DF2": -1.635, "r²SCAN+rVV10": -1.8, "optB88-vdW": -1.712, "RPBE": -1.393}, "free_energy_at_300_°C": {"rev-vdW-DF2": -1.588, "r²SCAN+rVV10": -1.753, "optB88-vdW": -1.665, "RPBE": -1.346}, "free_energy_at_400_°C": {"rev-vdW-DF2": -1.542, "r²SCAN+rVV10": -1.707, "optB88-vdW": -1.618, "RPBE": -1.3}}, "in_rev-vdW-DF2": {"space_group": "C2/m (12)", "volume_in_Å³_an_atom": 23.51, "shortest_distances_in_Å": {"Cl–Sc": 2.43, "Sc–Sc": 3.109}, "structure": {"cell": {"a_Å": 3.534, "b_Å": 9.454, "c_Å": 12.179, "alpha": 89.003, "beta": 90.0, "gamma": 100.773}, "fractional_positions": "Sc 0.1849 0.3698 0.4675; Sc 0.8151 0.6302 0.5325; Sc 0.3138 0.6277 0.2955; Sc 0.6862 0.3723 0.7045; Sc 0.6699 0.3398 0.2451; Sc 0.3301 0.6602 0.7549; Sc 0.0000 0.0000 0.0000; Cl 0.1146 0.2293 0.1130; Cl 0.8854 0.7707 0.8870; Cl 0.7867 0.5735 0.1428; Cl 0.2133 0.4265 0.8572; Cl 0.4481 0.8963 0.1241; Cl 0.5519 0.1037 0.8759; Cl 0.9031 0.8062 0.3614; Cl 0.4155 0.8311 0.6015; Cl 0.5845 0.1689 0.3985; Cl 0.0969 0.1938 0.6386"}, "phonons": {"atoms_in_the_supercell": 51, "highest_in_cm⁻¹_with_no_LO–TO_splitting": 366, "zero_point_energy_in_eV_an_atom": 0.034, "entropy_at_298_K_in_J/K_a_mole_of_formula_units": 544.7}}, "moments_in_μB": {"rev-vdW-DF2": {"largest_on_an_atom": 0.1, "net_a_formula_unit": 0.1}, "r²SCAN+rVV10": {"largest_on_an_atom": 0.34, "net_a_formula_unit": 0.43}, "optB88-vdW": {"largest_on_an_atom": 0.1, "net_a_formula_unit": 0.1}, "RPBE": {"largest_on_an_atom": 0.12, "net_a_formula_unit": 0.12}}, "doubts": ["Only collinear magnetic orders that fit this cell were searched. Without a U these functionals describe such a salt's open d shells poorly.", "Some of these results are doubtful; see the notes after them."], "notes_on_the_results": {"doubts": ["1.3% of its modes are imaginary, down to 85i cm⁻¹, so either this structure would distort or the supercell or its k-mesh is too small. They count as 50 cm⁻¹, which makes its entropy doubtful.", "r²SCAN+rVV10's value counts from a magnetic state of Sc, which has no moment in rev-vdW-DF2."]}, "run_times": ["rev-vdW-DF2 relaxation of a crystal (17 atoms): 19 s on 16 vCPUs (AMD EPYC).", "rev-vdW-DF2 single point, with a search for lower electronic states (17 atoms): 128 s on 16 vCPUs (AMD EPYC).", "r²SCAN+rVV10 single point, with a search for lower electronic states (17 atoms): 147 s on 16 vCPUs (AMD EPYC).", "optB88-vdW single point, with a search for lower electronic states (17 atoms): 91 s on 16 vCPUs (AMD EPYC).", "RPBE single point, with a search for lower electronic states (17 atoms): 82 s on 16 vCPUs (AMD EPYC).", "rev-vdW-DF2 forces for phonopy's finite displacements, in the DFT code (51 atoms): 546 s on 16 vCPUs (AMD EPYC)."]}